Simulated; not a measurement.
{"property": "ideal shear strength", "host": "Ge3N4", "host_structure": "β-Si3N4-type", "load": "shear on (0 1 -1 0) along [0 0 0 1]", "series": ["Ideal strengths of β-Si3N4-type Ge3N4", "The ideal strength of β-Si3N4-type crystals in shear on (0 1 -1 0) along [0 0 0 1]"], "definition": "The crystal's (0 1 -1 0) planes, whose normal is z, are sheared evenly towards [0 0 0 1], which is x, with its atoms and the other five stresses relaxed. The ideal strength is the first peak of the true stress against the engineering strain, along a path that keeps the cell's periodicity and the symmetry that the load leaves. It is an upper bound for a crystal with no defects, and real ones usually fail far below it.", "method": "r²SCAN, PBEsol and RPBE each relaxed the crystal and followed its own path, in VASP 6.6.1 (a patched build), in a cell of 14 atoms with 120 k-points and Gaussian smearing of 0.07 eV. All values are from plane waves to 600 eV and the PAW datasets Ge_d_GW and N_GW_new. Stresses were corrected for the basis's Pulay stress. An optimiser of ours relaxed whatever the load's symmetry leaves free, until what was left should change the stress by about 1% or 0.02 GPa, though a point, even the peak, can be some 6% high where the crystal is about to give way. The highest point was then nudged, within that symmetry, and relaxed again more tightly. A fall of under 2% or 0.03 GPa isn't counted as a peak. The peak is the highest calculated point, so its strain can be off by half a step, and its stress can be about 2% low. HSE06 is a single point at r²SCAN's peak, on 20 k-points. Its stress is the slope of its energy along that path, with r²SCAN's change to the finer mesh added, so it only estimates its own peak. The runs had no spin. r²SCAN's path was tested near its highest stress, and further back if it was unstable there. The test took the phonons by finite displacements (Phonopy), at Γ alone, and long waves in every direction from the elastic constants under that stress. It misses instabilities at other wavevectors, and any that has healed by that strain. Wavevectors are in the conventional cell's reciprocal vectors. Gaps are those on the k-mesh. There is no spin–orbit coupling, zero-point motion or temperature.", "known_errors": "On the cases calculated so far, the main method missed its check against published measurements, most of them taken from abstracts or at second hand: a crystal's lowest limit in shear differed from the stress at an indenter's first pop-in by 38% (1.9 GPa) at the median of 22 crystals, and was the higher in 12, and the order was right in 83% of the pairs whose measurements differ by over 30%. In a sample of cases, a finer k-mesh with less smearing moved most peaks by under 1%, but several metals' by up to 7%. Where a curve pauses, the mesh can also decide whether that pause counts as the first peak, and so change the value severalfold. Single points in a second code, our DFT code, on the same structures gave most peak stresses within 2%, and all over 1 GPa within 6%. Where PBEsol's peak was estimated in the same way as HSE06's, as a test, it missed that functional's own by 1% at the median, but by over 10% in a few cases.", "peak_stress_GPa": {"r2SCAN": 12.8, "PBEsol": 10.8, "RPBE": 11.2, "HSE06": 13.5}, "agreement": "The methods span 2.7 GPa, or 22% of their mean size.", "strain_at_the_peak_percent": {"r2SCAN": 21.0, "PBEsol": 20.2, "RPBE": 21.0}, "how_the_path_ends": {"r2SCAN, PBEsol and RPBE": "The stress passes through a smooth peak."}, "earlier_instability": "In r²SCAN no tested phonon or long wave is clearly unstable at a strain of 21.0%, where the stress is 100% of its highest.", "peak_stress_over_modulus_under_this_load_r2SCAN": 0.178, "unstrained_crystal": {"space_group": "P6_3/m (176)", "conventional_cell_to_which_the_indices_refer": {"r2SCAN": {"a_ang": 8.057, "c_ang": 3.087, "gamma": 120.0}, "PBEsol": {"a_ang": 8.053, "c_ang": 3.083, "gamma": 120.0}, "RPBE": {"a_ang": 8.175, "c_ang": 3.131, "gamma": 120.0}}, "modulus_under_this_load_from_the_elastic_constants_r2SCAN_GPa": 72, "the_same_from_a_parabola_through_the_path's_first_three_points_r2SCAN_GPa": 69, "structure_r2SCAN": {"cell_ang": [[0.0, 8.057, 0.0], [0.0, -4.029, 6.978], [3.087, 0.0, 0.0]], "atoms_ang": ["Ge 0.772 -1.706 5.331", "Ge 0.772 0.265 2.835", "Ge 0.772 1.441 5.790", "Ge 2.316 5.734 1.647", "Ge 2.316 3.764 4.143", "Ge 2.316 2.588 1.188", "N 0.772 2.553 0.188", "N 0.772 6.618 2.118", "N 0.772 2.914 4.673", "N 2.316 1.475 6.790", "N 2.316 -2.590 4.860", "N 2.316 1.114 2.305", "N 0.772 0.000 4.652", "N 2.316 4.029 2.326"]}}, "path_r2SCAN": {"columns": ["strain_percent", "stress_GPa", "energy_meV_per_atom", "volume_change_percent", "strain_along_z_percent", "the_Ge–N_bond_that_stretches_most_ang", "gap_eV"], "rows": ["0.0 | 0.0 | 0.0 | 0.0 | 0.0 | 1.836 | 2.56", "1.4 | 0.97 | 0.5 | 0.0 | 0.0 | 1.836 | 2.55", "3.5 | 2.48 | 3.3 | 0.0 | 0.0 | 1.837 | 2.54", "7.0 | 4.87 | 13.3 | -0.1 | 0.0 | 1.841 | 2.51", "10.5 | 7.18 | 29.6 | -0.3 | -0.1 | 1.847 | 2.46", "14.0 | 9.31 | 52.1 | -0.7 | -0.2 | 1.857 | 2.4", "17.5 | 11.3 | 80.3 | -1.1 | -0.5 | 1.87 | 2.3", "21.0 | 12.8 | 113.5 | -1.6 | -0.8 | 1.891 | 2.17", "22.8 | 12.3 | 131.3 | -2.0 | -1.1 | 1.919 | 2.1"]}, "tests_of_stability_r2SCAN": {"columns": ["strain_percent", "lowest_phonon", "stiffness_of_the_softest_long_wave_GPa"], "rows": ["21.0 | 3.20 THz at Γ | 25.8"]}, "path_PBEsol_strain_percent_and_stress_GPa": "0.0 0.0; 1.4 0.93; 3.5 2.29; 7.0 4.49; 10.5 6.54; 14.0 8.42; 17.5 10.1; 19.2 10.6; 20.2 10.8; 21.0 10.8; 21.4 10.4; 21.9 -0.72", "path_RPBE_strain_percent_and_stress_GPa": "0.0 0.0; 1.4 0.93; 3.5 2.3; 7.0 4.54; 10.5 6.63; 14.0 8.58; 17.5 10.2; 21.0 11.2; 21.4 11.1; 21.9 10.7", "at_the_highest_stress_r2SCAN": {"space_group": "P-1 (2)", "stresses_xx_yy_zz_yz_xz_xy_GPa_tension_positive": [0.0, -0.01, 0.0, 0.0, 12.8, 0.0], "bonds_in_the_cell_with_their_lengths_unstrained_and_here_ang": ["2 Ge–N: 1.84 to 1.89", "2 Ge–N: 1.84 to 1.87", "6 Ge–N: 1.84 to 1.86", "2 Ge–N: 1.84 to 1.85", "2 Ge–N: 1.85 to 1.85", "2 Ge–N: 1.84 to 1.84", "4 Ge–N: 1.85 to 1.84", "2 Ge–N: 1.84 to 1.83", "2 Ge–N: 1.84 to 1.82"], "structure": {"cell_ang": [[0.021, 8.121, 0.0], [1.455, -4.047, 6.922], [3.038, 0.0, 0.0]], "atoms_ang": ["Ge 2.089 -1.726 5.302", "Ge 1.106 0.266 2.844", "Ge 2.029 1.417 5.711", "Ge 2.426 5.800 1.620", "Ge 3.408 3.808 4.078", "Ge 2.485 2.657 1.211", "N 0.942 2.645 0.181", "N 0.919 6.724 2.075", "N 1.901 2.931 4.665", "N 3.572 1.429 6.741", "N 3.595 -2.651 4.847", "N 2.613 1.143 2.257", "N 1.814 -0.043 4.570", "N 2.700 4.117 2.352"]}}, "gaps_there_on_HSE06's_mesh_eV": {"HSE06": 3.23, "r2SCAN": 2.17}, "run_times": ["r²SCAN relaxation of the crystal, in VASP (14 atoms): 576 s on 32 vCPUs (AMD EPYC).", "r²SCAN relaxations along the path, in VASP, 3 runs (14 atoms): 1,073 to 1,689 s each on 32 vCPUs (AMD EPYC, Intel Xeon).", "HSE06 single point at the peak, in VASP (14 atoms): 1,834 s on 32 vCPUs (AMD EPYC).", "r²SCAN single point at the peak, in VASP (14 atoms): 53 s on 32 vCPUs (AMD EPYC).", "r²SCAN phonons and stiffness of the unstrained crystal, in VASP (28 atoms): 2,872 s on 32 vCPUs (AMD EPYC).", "r²SCAN phonons and stiffness of the strained crystal, in VASP (14 atoms): 5,425 s on 32 vCPUs (AMD EPYC).", "PBEsol relaxation of the crystal, in VASP (14 atoms): 115 s on 32 vCPUs (AMD EPYC).", "PBEsol relaxations along the path, in VASP, 2 runs (14 atoms): 1,310 to 1,717 s each on 32 vCPUs (AMD EPYC, Intel Xeon).", "RPBE relaxation of the crystal, in VASP (14 atoms): 133 s on 32 vCPUs (AMD EPYC).", "RPBE relaxations along the path, in VASP, 3 runs (14 atoms): 318 to 1,315 s each on 32 vCPUs (AMD EPYC, Intel Xeon)."]}